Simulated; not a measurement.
{"material": "P6/mmm YSi₂(10-11) on Pnma SrCO₃(101)", "family": "metals on semiconductors and insulators", "design": {"substrate": "SrCO3", "film": "YSi2 P6/mmm", "fit": 1}, "method": "One abrupt interface between two stoichiometric slabs in vacuum, at 0 K, with the film strained to the substrate. Indices are on the axes of each space group's standard setting. Each crystal was relaxed beforehand in r²SCAN+rVV10 in VASP. The learned potential PET-MAD ranked its faces and endings, and with D3 chose the arrangement, and but for magnetic metals and some other magnets set the film's thinning and inner displacements and each slab's far face, which DFT holds as they are. r²SCAN+rVV10 in our DFT code (PAW, 480 eV, dipole correction) relaxed up to 6 Å on each side of the interface, and the same atoms of each slab alone, for up to three pairs of endings. The values are those of the pair with the highest work of separation less the cost of its two cuts, which is the potential's less what the bare slabs gain in DFT. Band edges are those of the unstrained bulk crystals in HSE06, plus any spin–orbit shift from r²SCAN in VASP, lined up by the atoms' potentials in each slab's middle, and followed to the interface along any field there.", "check_against_measurements": {"summary": "The barriers were compared with published measurements on 249 pairs, whatever face was measured and with a pair's two barriers related by its measured gap, and were 0.45 eV off for electrons and 0.53 for holes (root mean square), with the largest misses on wide gaps. Their differences between two substrates under one metal beat predicting none, though for electrons only narrowly without the gaps of over 5 eV, but those between two metals on one substrate didn't: they were 0.44 eV off against 0.38, though 70% of those measured at 0.2 eV or more had the right sign. The works were compared with those of 62 pairs, mostly from liquid drops on ceramics or glass and then raised by 28% (the median by which the solid metals' calculated surface energies exceed their liquids' measured surface tensions), and were 0.76 J/m² too high on average, most of all on nitrides, SiC and diamond, and their differences were worse than predicting none (1.04 against 0.54 J/m²). The dipole is unchecked. Where two metals' barriers were calculated to differ by 0.65 eV or more, the measured difference was typically a third of that, so a ranking of metals is the calculation's, and may not hold in real contacts. The 25 electron barriers that were calculated at 0.6 eV or less, with 1.5 eV or more for holes, were 0.5 eV too low on average. About a fifth of the library was added after this comparison: most of its magnets, ordered alloys and semimetals, every crystal of over 24 atoms, and those with Pr, Nd or a noble gas. Eleven electron barriers with those metals, seven of them Cr's, were then 0.77 eV off, or 0.43 without Cr on BN, which was 2.2 eV too low. Three more were stopped unfinished.", "properties": {"electron barrier": {"bar": "missed, with an error in a change of substrate of 0.63 eV, against a bar of 0.40 and 1.31 for predicting no change", "least_change_taken_as_resolved": "0.65 eV"}, "hole barrier": {"bar": "missed, with an error in a change of substrate of 0.80 eV, against a bar of 0.40 and 1.71 for predicting no change", "least_change_taken_as_resolved": "0.8 eV"}}, "failed": {"a barrier's change between two metals on one substrate": "an error of 0.44 eV, against a bar of 0.40 and 0.38 for predicting no change", "work of separation": "an error in a change of 1.04 J/m², against a bar of 0.45 and 0.54 for predicting no change"}}, "known_limit": "Against measurements of liquid metals on crystals with a gap, this method's works of separation did worse than predicting no change. They are those of ideal, clean faces, and can be many times the measured ones, above all on diamond, SiC and nitrides.", "warnings": ["Nothing tests how far the two crystals would react in time, or whether this interface could be grown. Other faces, endings or oxygen contents can give very different values."], "substrate": {"formula": "SrCO3", "space_group": "Pnma", "lattice_lengths_A": [5.914, 5.107, 8.407], "face": "(101)", "cells_in_the_ending": 1, "outer_planes_before_relaxing": "O₂, SrC at 0.3 Å, SrO₃ at 1.0 Å, C at 1.2 Å", "on_the_relaxed_bare_face": "each element's outermost atom lies at a depth of 0.0 Å for O, 0.3 Å for C and 0.5 Å for Sr", "hse06_gap_eV": 6.4, "r2scan_rvv10_gap_without_spin_orbit_coupling_eV": 5.05, "spin_orbit_coupling_included": true, "bare_ionisation_energy_eV": 6.77, "bare_electron_affinity_eV": 0.37}, "film": {"formula": "YSi2", "space_group": "P6/mmm", "lattice_lengths_A": [4.067, 4.067, 3.975], "face": "(10-11)", "cells_in_the_ending": 1, "outer_planes_before_relaxing": "Si, Y at 0.4 Å, Si at 0.9 Å, Si at 2.6 Å", "on_the_relaxed_bare_face": "each element's outermost atom lies at a depth of 0.0 Å for Si and 0.7 Å for Y", "note": "The lattice lengths are the unstrained crystal's, and the bare levels the strained film's.", "bare_work_function_eV": 4.12}, "fit": "5 cells of YSi₂(10-11) on 2 of SrCO₃(101), with [10-1-2] along [010], in 105.0 Å² and 235 atoms; the film is strained by +1.1% and −3.8% in the plane and +1.0% along its normal", "values": {"electron_barrier_eV": 2.41, "hole_barrier_eV": 3.99, "work_of_separation_J_per_m2": 0.49, "shortest_distance_across_A": 2.3, "interface_dipole_eV": 1.35}, "standard_errors": {}, "definitions": {"electron_barrier_eV": "The substrate's conduction edge less the Fermi level.", "hole_barrier_eV": "The Fermi level less the substrate's valence edge.", "work_of_separation_J_per_m2": "The energy to part the interface into two relaxed slabs, with the film still strained.", "shortest_distance_across_A": "The shortest distance between an atom of the substrate and one of the film.", "interface_dipole_eV": "How far joining raises the film's levels against the substrate's, from where a common vacuum level puts them."}, "search": ["the learned potential PET-MAD, with D3's dispersion, relaxed 32 placings, and has a work of separation of 0.63 J/m² for this one", "SrCO₃ ends, before relaxing and in one cell of its face, in O₂, SrC at 0.3 Å, SrO₃ at 1.0 Å, C at 1.2 Å", "YSi₂ ends, before relaxing and in one cell of its face, in Si, Y at 0.4 Å, Si at 0.9 Å, Si at 2.6 Å"], "other_endings": [], "bonding": "shortest distance across 2.30 Å (Y–O, the film's atom first); contacts within 1.17 times their covalent radii and 0.7 Å of both atoms' shortest: Y–O 2.9 per nm² at 2.30–2.51 Å, Si–Sr 3.8 per nm² at 3.16–3.58 Å", "structure": {"cell_A": [[-10.215, 0.0, 0.0], [-5.107, -10.279, 0.0], [0.0, 0.0, 46.08]], "symbols": "O O Sr C O O O Sr C O O C Sr O O O C Sr O O O O Sr C O O O Sr C O O C Sr O O O C Sr O O O O Sr C O O O Sr C O O C Sr O O O C Sr O O O O Sr C O O O Sr C O O C Sr O O O C Sr O O O O Sr C O O O Sr C O O C Sr O O O C Sr O O O O Sr C O O O Sr C O O C Sr O O O C Sr O O O O Sr C O O O Sr C O O C Sr O O O C Sr O O O O Sr C O O O Sr C O O C Sr O O O C Sr O O Si Y Si Si Y Si Si Y Si Si Y Si Si Y Si Si Y Si Si Y Si Si Y Si Si Y Si Si Y Si Si Y Si Si Y Si Si Y Si Si Y Si Si Y Si Si Y Si Si Y Si Si Y Si Si Y Si Si Y Si Si Y Si Si Y Si Si Y Si Si Y Si Si Y Si", "substrate_atoms": 160, "positions_from_the_learned_potential_A": [[-5.27, -0.23, 6.92], [-7.52, -0.22, 6.91], [-8.94, -8.36, 7.4], [-6.39, -9.98, 7.24], [-10.05, -6.07, 7.74], [-7.83, -6.09, 7.77], [-6.39, -8.86, 7.9], [-8.94, -1.94, 8.05], [-8.94, -5.51, 8.02], [-6.39, -2.51, 8.75], [-8.93, -4.35, 8.63], [-6.39, -1.51, 9.56], [-6.39, -4.96, 9.54], [-8.94, -8.39, 9.83], [-5.27, -0.99, 9.94], [-7.5, -0.99, 9.94], [-8.94, -7.27, 10.46], [-6.38, -8.91, 10.5], [-10.05, -6.73, 10.8], [-7.82, -6.73, 10.81], [-5.27, -3.65, 11.7], [-7.5, -3.65, 11.69], [-8.94, -1.47, 12.03], [-6.38, -3.13, 12.08], [-10.06, -9.4, 12.56], [-7.82, -9.4, 12.56], [-6.38, -2.04, 12.77], [-8.94, -5.46, 12.83], [-8.94, -8.87, 12.94], [-6.38, -5.97, 13.62], [-8.94, -7.85, 13.73], [-6.38, -4.95, 14.41], [-6.38, -8.36, 14.51], [-8.94, -1.51, 14.58], [-5.27, -4.42, 14.78], [-7.5, -4.42, 14.78], [-8.94, -0.42, 15.27], [-6.38, -2.07, 15.32], [-10.06, -10.16, 15.64], [-7.82, -10.16, 15.64], [-5.27, -7.06, 16.54], [-7.5, -7.06, 16.54], [-8.94, -4.88, 16.86], [-6.38, -6.53, 16.91], [-10.06, -2.53, 17.4], [-7.82, -2.53, 17.4], [-6.38, -5.44, 17.6], [-8.94, -8.86, 17.67], [-8.94, -2.0, 17.77], [-6.38, -9.37, 18.45], [-8.94, -0.98, 18.56], [-6.38, -8.35, 19.25], [-6.38, -1.48, 19.35], [-8.94, -4.91, 19.41], [-5.27, -7.82, 19.62], [-7.5, -7.82, 19.62], [-8.94, -3.84, 20.12], [-6.37, -5.47, 20.1], [-10.05, -3.32, 20.53], [-7.82, -3.31, 20.51], [-5.28, -0.21, 21.4], [-7.51, -0.2, 21.36], [-8.95, -8.27, 21.63], [-6.44, -9.97, 21.82], [-10.04, -5.98, 22.29], [-7.81, -5.94, 22.18], [-6.49, -8.84, 22.45], [-8.87, -2.04, 22.52], [-8.91, -5.43, 22.6], [-6.33, -2.55, 23.37], [-8.89, -4.42, 23.4], [-6.36, -1.48, 24.1], [-6.38, -4.85, 24.1], [-9.16, -8.15, 24.43], [-5.26, -0.92, 24.45], [-7.49, -0.94, 24.39], [-8.91, -7.04, 25.02], [-6.55, -8.91, 24.91], [-9.87, -6.38, 25.61], [-7.72, -6.61, 25.05], [-0.16, -0.23, 6.92], [-2.41, -0.22, 6.91], [-14.05, -8.36, 7.4], [-11.5, -9.98, 7.24], [-4.94, -6.07, 7.74], [-12.94, -6.09, 7.77], [-11.5, -8.86, 7.9], [-3.83, -1.94, 8.05], [-3.83, -5.51, 8.02], [-1.28, -2.51, 8.75], [-3.83, -4.35, 8.63], [-1.28, -1.51, 9.56], [-11.49, -4.96, 9.54], [-14.05, -8.39, 9.83], [-10.38, -0.99, 9.94], [-2.39, -0.99, 9.94], [-3.83, -7.27, 10.46], [-11.49, -8.91, 10.5], [-4.94, -6.73, 10.8], [-12.93, -6.73, 10.81], [-10.38, -3.65, 11.7], [-2.39, -3.65, 11.69], [-3.83, -1.47, 12.03], [-11.49, -3.13, 12.08], [-4.95, -9.4, 12.56], [-12.93, -9.4, 12.56], [-1.28, -2.04, 12.77], [-3.83, -5.46, 12.83], [-14.05, -8.87, 12.94], [-11.49, -5.97, 13.62], [-14.05, -7.85, 13.73], [-11.49, -4.95, 14.41], [-11.49, -8.36, 14.51], [-3.83, -1.51, 14.58], [-10.37, -4.42, 14.78], [-2.4, -4.42, 14.78], [-3.83, -0.42, 15.27], [-1.28, -2.07, 15.32], [-15.16, -10.16, 15.64], [-12.93, -10.16, 15.64], [-10.37, -7.06, 16.54], [-12.61, -7.06, 16.54], [-3.83, -4.88, 16.86], [-11.49, -6.53, 16.91], [-4.95, -2.53, 17.4], [-2.71, -2.53, 17.4], [-11.49, -5.44, 17.6], [-14.05, -8.86, 17.67], [-3.83, -2.0, 17.77], [-11.49, -9.37, 18.45], [-3.83, -0.98, 18.56], [-11.49, -8.35, 19.25], [-1.28, -1.48, 19.35], [-3.83, -4.91, 19.41], [-10.37, -7.82, 19.62], [-12.61, -7.82, 19.62], [-3.82, -3.84, 20.14], [-11.49, -5.47, 20.1], [-4.93, -3.33, 20.54], [-2.71, -3.32, 20.53], [-0.2, -0.25, 21.6], [-2.42, -0.22, 21.38], [-14.07, -8.29, 21.64], [-11.51, -9.95, 21.72], [-4.94, -5.97, 22.37], [-12.94, -5.91, 22.21], [-11.51, -8.82, 22.35], [-3.83, -1.98, 22.55], [-3.81, -5.42, 22.67], [-11.13, -2.64, 23.89], [-3.79, -4.41, 23.48], [-1.17, -1.58, 24.55], [-11.5, -5.03, 24.13], [-14.24, -8.56, 24.19], [-10.5, -1.14, 25.42], [-2.22, -0.9, 24.35], [-3.84, -7.56, 24.97], [-11.53, -8.99, 24.78], [-4.8, -7.23, 25.79], [-12.95, -6.93, 24.97], [-8.22, -1.46, 39.17], [-11.2, -9.68, 38.44], [-14.15, -9.68, 38.31], [-5.28, -1.46, 36.35], [-8.24, -1.45, 35.94], [-11.16, -9.68, 35.52], [-12.68, -9.68, 33.75], [-5.4, -1.45, 33.32], [-8.32, -1.45, 32.88], [-9.78, -1.47, 31.03], [-12.74, -9.65, 30.7], [-5.53, -1.47, 30.29], [-6.9, -1.49, 28.36], [-4.69, -3.5, 28.2], [-12.79, -9.67, 27.63], [-8.22, -9.68, 39.17], [-6.1, -7.62, 38.44], [-9.04, -7.63, 38.31], [-5.28, -9.68, 36.35], [-8.24, -9.68, 35.94], [-6.05, -7.62, 35.52], [-7.57, -7.62, 33.75], [-5.4, -9.68, 33.32], [-8.32, -9.68, 32.88], [-9.84, -9.67, 31.12], [-7.63, -7.63, 30.76], [-5.44, -9.7, 30.26], [-6.77, -9.75, 28.34], [-9.82, -1.44, 27.52], [-7.74, -7.72, 27.81], [-13.32, -7.63, 39.17], [-11.2, -5.57, 38.44], [-3.93, -5.57, 38.31], [-10.38, -7.62, 36.35], [-13.35, -7.62, 35.94], [-11.16, -5.57, 35.52], [-12.68, -5.56, 33.75], [-10.5, -7.62, 33.32], [-13.43, -7.62, 32.88], [-4.71, -7.62, 31.09], [-12.74, -5.54, 30.68], [-10.59, -7.59, 30.27], [-11.97, -7.57, 28.35], [-9.81, -9.7, 28.27], [-12.8, -5.45, 27.51], [-8.22, -5.57, 39.17], [-6.1, -3.51, 38.44], [-9.04, -3.52, 38.31], [-5.28, -5.57, 36.35], [-8.24, -5.57, 35.94], [-6.05, -3.51, 35.52], [-7.57, -3.51, 33.75], [-5.4, -5.56, 33.32], [-8.32, -5.56, 32.88], [-9.82, -5.54, 31.05], [-7.63, -3.53, 30.65], [-5.49, -5.57, 30.27], [-6.89, -5.58, 28.37], [-4.7, -7.54, 28.07], [-7.56, -3.54, 27.3], [-3.11, -3.51, 39.17], [-0.99, -1.46, 38.44], [-3.93, -1.46, 38.31], [-10.38, -3.51, 36.35], [-3.14, -3.51, 35.94], [-0.95, -1.46, 35.52], [-2.47, -1.45, 33.75], [-10.5, -3.51, 33.32], [-3.22, -3.51, 32.88], [-4.72, -3.51, 31.11], [-2.52, -1.45, 30.71], [-10.54, -3.49, 30.17], [-11.89, -3.44, 28.25], [-9.81, -5.64, 27.87], [-2.73, -1.44, 27.61]], "relaxed_positions_A": [[-5.27, -0.23, 6.92], [-7.52, -0.22, 6.91], [-8.94, -8.36, 7.4], [-6.39, -9.98, 7.24], [-10.05, -6.07, 7.74], [-7.83, -6.09, 7.77], [-6.39, -8.86, 7.9], [-8.94, -1.94, 8.05], [-8.94, -5.51, 8.02], [-6.39, -2.51, 8.75], [-8.93, -4.35, 8.63], [-6.39, -1.51, 9.56], [-6.39, -4.96, 9.54], [-8.94, -8.39, 9.83], [-5.27, -0.99, 9.94], [-7.5, -0.99, 9.94], [-8.94, -7.27, 10.46], [-6.38, -8.91, 10.5], [-10.05, -6.73, 10.8], [-7.82, -6.73, 10.81], [-5.27, -3.65, 11.7], [-7.5, -3.65, 11.69], [-8.94, -1.47, 12.03], [-6.38, -3.13, 12.08], [-10.06, -9.4, 12.56], [-7.82, -9.4, 12.56], [-6.38, -2.04, 12.77], [-8.94, -5.46, 12.83], [-8.94, -8.87, 12.94], [-6.38, -5.97, 13.62], [-8.94, -7.85, 13.73], [-6.38, -4.95, 14.41], [-6.38, -8.36, 14.51], [-8.94, -1.51, 14.58], [-5.27, -4.42, 14.78], [-7.5, -4.42, 14.78], [-8.94, -0.42, 15.27], [-6.38, -2.07, 15.32], [-10.06, -10.16, 15.64], [-7.82, -10.16, 15.64], [-5.27, -7.06, 16.54], [-7.5, -7.06, 16.54], [-8.94, -4.88, 16.86], [-6.38, -6.53, 16.91], [-10.06, -2.53, 17.4], [-7.82, -2.53, 17.4], [-6.38, -5.44, 17.6], [-8.94, -8.86, 17.67], [-8.94, -2.0, 17.77], [-6.38, -9.37, 18.45], [-8.94, -0.98, 18.56], [-6.38, -8.35, 19.25], [-6.38, -1.48, 19.35], [-8.94, -4.91, 19.41], [-5.27, -7.82, 19.62], [-7.5, -7.82, 19.62], [-8.94, -3.83, 20.11], [-6.37, -5.47, 20.16], [-10.05, -3.3, 20.5], [-7.82, -3.3, 20.49], [-5.29, -0.2, 21.36], [-7.52, -0.2, 21.32], [-8.96, -8.28, 21.69], [-6.44, -9.96, 21.78], [-10.05, -5.96, 22.29], [-7.82, -5.93, 22.16], [-6.49, -8.84, 22.41], [-8.9, -2.04, 22.57], [-8.92, -5.42, 22.6], [-6.34, -2.58, 23.34], [-8.88, -4.42, 23.4], [-6.36, -1.48, 24.04], [-6.37, -4.88, 24.2], [-9.18, -8.24, 24.34], [-5.25, -0.92, 24.37], [-7.48, -0.92, 24.3], [-8.95, -7.12, 24.94], [-6.57, -8.96, 24.94], [-9.92, -6.48, 25.53], [-7.76, -6.68, 24.96], [-0.16, -0.23, 6.92], [-2.41, -0.22, 6.91], [-14.05, -8.36, 7.4], [-11.5, -9.98, 7.24], [-4.94, -6.07, 7.74], [-12.94, -6.09, 7.77], [-11.5, -8.86, 7.9], [-3.83, -1.94, 8.05], [-3.83, -5.51, 8.02], [-1.28, -2.51, 8.75], [-3.83, -4.35, 8.63], [-1.28, -1.51, 9.56], [-11.49, -4.96, 9.54], [-14.05, -8.39, 9.83], [-10.38, -0.99, 9.94], [-2.39, -0.99, 9.94], [-3.83, -7.27, 10.46], [-11.49, -8.91, 10.5], [-4.94, -6.73, 10.8], [-12.93, -6.73, 10.81], [-10.38, -3.65, 11.7], [-2.39, -3.65, 11.69], [-3.83, -1.47, 12.03], [-11.49, -3.13, 12.08], [-4.95, -9.4, 12.56], [-12.93, -9.4, 12.56], [-1.28, -2.04, 12.77], [-3.83, -5.46, 12.83], [-14.05, -8.87, 12.94], [-11.49, -5.97, 13.62], [-14.05, -7.85, 13.73], [-11.49, -4.95, 14.41], [-11.49, -8.36, 14.51], [-3.83, -1.51, 14.58], [-10.37, -4.42, 14.78], [-2.4, -4.42, 14.78], [-3.83, -0.42, 15.27], [-1.28, -2.07, 15.32], [-15.16, -10.16, 15.64], [-12.93, -10.16, 15.64], [-10.37, -7.06, 16.54], [-12.61, -7.06, 16.54], [-3.83, -4.88, 16.86], [-11.49, -6.53, 16.91], [-4.95, -2.53, 17.4], [-2.71, -2.53, 17.4], [-11.49, -5.44, 17.6], [-14.05, -8.86, 17.67], [-3.83, -2.0, 17.77], [-11.49, -9.37, 18.45], [-3.83, -0.98, 18.56], [-11.49, -8.35, 19.25], [-1.28, -1.48, 19.35], [-3.83, -4.91, 19.41], [-10.37, -7.82, 19.62], [-12.61, -7.82, 19.62], [-3.82, -3.83, 20.12], [-11.48, -5.48, 20.15], [-4.93, -3.31, 20.51], [-2.7, -3.3, 20.48], [-0.2, -0.24, 21.54], [-2.42, -0.21, 21.33], [-14.08, -8.3, 21.68], [-11.52, -9.94, 21.69], [-4.95, -5.96, 22.36], [-12.95, -5.87, 22.16], [-11.53, -8.82, 22.33], [-3.82, -1.98, 22.57], [-3.82, -5.4, 22.65], [-11.19, -2.65, 23.75], [-3.8, -4.4, 23.47], [-1.18, -1.59, 24.44], [-11.52, -5.03, 24.21], [-14.29, -8.64, 24.18], [-10.48, -1.18, 25.28], [-2.23, -0.9, 24.24], [-3.89, -7.58, 24.88], [-11.55, -8.99, 24.8], [-4.85, -7.19, 25.67], [-13.0, -6.95, 24.79], [-8.24, -1.52, 39.11], [-11.23, -9.74, 38.38], [-14.17, -9.74, 38.25], [-5.3, -1.51, 36.29], [-8.27, -1.51, 35.88], [-11.19, -9.74, 35.46], [-12.71, -9.73, 33.69], [-5.42, -1.51, 33.26], [-8.35, -1.51, 32.82], [-9.76, -1.48, 30.94], [-12.76, -9.66, 30.65], [-5.55, -1.47, 30.23], [-6.88, -1.47, 28.25], [-4.71, -3.48, 28.18], [-12.84, -9.65, 27.6], [-8.24, -9.74, 39.11], [-6.12, -7.68, 38.38], [-9.07, -7.68, 38.25], [-5.3, -9.74, 36.29], [-8.27, -9.73, 35.88], [-6.08, -7.68, 35.46], [-7.6, -7.68, 33.69], [-5.42, -9.73, 33.26], [-8.35, -9.73, 32.82], [-9.82, -9.69, 31.06], [-7.64, -7.63, 30.7], [-5.45, -9.69, 30.2], [-6.8, -9.71, 28.26], [-9.88, -1.41, 27.49], [-7.76, -7.68, 27.76], [-13.35, -7.68, 39.11], [-11.23, -5.62, 38.38], [-3.96, -5.63, 38.25], [-10.41, -7.68, 36.29], [-13.38, -7.68, 35.88], [-11.19, -5.62, 35.46], [-12.71, -5.62, 33.69], [-10.53, -7.68, 33.26], [-13.46, -7.68, 32.82], [-4.69, -7.6, 31.01], [-12.76, -5.53, 30.63], [-10.62, -7.61, 30.23], [-11.97, -7.58, 28.27], [-9.82, -9.7, 28.26], [-12.83, -5.48, 27.5], [-8.24, -5.63, 39.11], [-6.12, -3.57, 38.38], [-9.07, -3.57, 38.25], [-5.3, -5.63, 36.29], [-8.27, -5.62, 35.88], [-6.08, -3.57, 35.46], [-7.6, -3.57, 33.69], [-5.42, -5.62, 33.26], [-8.35, -5.62, 32.82], [-9.8, -5.54, 30.96], [-7.66, -3.53, 30.58], [-5.52, -5.56, 30.19], [-6.85, -5.51, 28.21], [-4.73, -7.51, 28.02], [-7.64, -3.5, 27.26], [-3.14, -3.57, 39.11], [-1.02, -1.51, 38.38], [-3.96, -1.52, 38.25], [-10.41, -3.57, 36.29], [-3.16, -3.57, 35.88], [-0.97, -1.51, 35.46], [-2.49, -1.51, 33.69], [-10.53, -3.57, 33.26], [-3.24, -3.57, 32.82], [-4.71, -3.51, 31.03], [-2.54, -1.47, 30.66], [-10.58, -3.5, 30.09], [-11.9, -3.44, 28.1], [-9.83, -5.65, 27.89], [-2.73, -1.43, 27.55]], "largest_force_eV_per_A": 0.122}, "run_times": ["structure search with the learned potential PET-MAD and D3 (235 atoms): 1,424 s on 16 vCPUs (AMD EPYC).", "r²SCAN+rVV10 potentials and edges of a bulk crystal in our DFT code (20 atoms): 7 s on 16 vCPUs (AMD EPYC).", "HSE06 band edges of a bulk crystal in our DFT code (20 atoms): 9 s on 16 vCPUs (AMD EPYC).", "r²SCAN+rVV10 relaxation of a slab in our DFT code, 3 runs (75 to 235 atoms): 66 to 1,400 s each on 16 vCPUs (AMD EPYC).", "r²SCAN+rVV10 single point of a slab in our DFT code (235 atoms): 275 s on 60 vCPUs (AMD EPYC).", "r²SCAN+rVV10 single point of a slab in our DFT code, 2 runs (75 to 160 atoms): 73 to 233 s each on 16 vCPUs (AMD EPYC)."]}